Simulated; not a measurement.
{"formula": "RaCm2Si2S8", "space_group": "Cc", "property": "magnetic ordering temperature, exchange couplings and magnons", "method": {"name": "r²SCAN+rVV10 fit to collinear orders' energies, with a classical Monte Carlo", "program": "The DFT code and UppASD 6.0.2", "known_error": "Our tests had too few crystals with such spins to give its error."}, "notes": ["These values belong to the calculated collinear order, which may well not be the real one, and another order would have others.", "The couplings are from the energies of collinear orders, with the relaxed crystal held. 25 runs were made, in cells of up to 52 atoms. The k-meshes have 8 to 16 points.", "The Curie–Weiss temperature is much rougher than an ordering temperature, and can have the wrong sign where couplings compete.", "With the same couplings, quantum spins S would have mean-field and Curie–Weiss temperatures (S + 1)/S times as large as these classical ones.", "An element's sites are numbered as they come in the structure.", "The remaining notes are on the crystal's structure and ground state.", "Nearly all the compounds of Cm and Ra from which the hull is built are copies of like elements' compounds, so a missing competing phase is likelier than usual.", "The gap in r²SCAN+rVV10 is typically 20 to 30% too narrow, by our tests.", "With spin–orbit coupling a gap in r²SCAN+rVV10 is usually too narrow, so it needn't be nearer the real one than the gap without.", "r²SCAN+rVV10 can choose the wrong magnetic order, or give one to a crystal that really has none."], "caution": "The crystal's structure or ground state is in some doubt; see the notes after the results.", "values": {"curie_temperature_K": null}, "structure": {"cell": {"a": 15.289, "b": 9.32, "c": 10.229, "beta": 119.1}, "sites": [["Ra", "4a", 0, 0.0622, 0], ["Cm", "4a", 0.1632, 0.4032, 0.5081], ["Cm", "4a", 0.318, 0.061, 0.0159], ["Si", "4a", 0.2371, 0.2687, 0.24], ["Si", "4a", 0.3996, 0.2209, 0.7741], ["S", "4a", 0.1684, 0.2699, 1.0007], ["S", "4a", 0.1678, 0.146, 0.3443], ["S", "4a", 0.2282, 0.4826, 0.3027], ["S", "4a", 0.2508, 0.1467, 0.706], ["S", "4a", 0.3769, 0.1719, 0.311], ["S", "4a", 0.3792, 0.4233, 0.6722], ["S", "4a", 0.4814, 0.2153, 0.0137], ["S", "4a", 0.4852, 0.0923, 0.7088]], "relaxed_in": "r²SCAN+rVV10", "starting_structure": "a guess, made by putting other elements into another crystal's structure, with its cell estimated from like compounds, by learned potentials and a fit to DFT's volumes"}, "ground_state": {"method": "r²SCAN+rVV10", "program": "dft", "energy_above_hull_meV_per_atom": 4, "magnetic_order": "ferromagnetic", "kind_of_order_is_decided_in_this_method": false}, "notes_on_the_results": {"notes": ["Because of the f moments of Cm, none of the figures below is given as a value.", "They are fitted to E = −Σ J e·e over pairs of unit vectors, so a positive J favours parallel spins. There are 16 couplings, out to 9.0 Å, which take in those of longer bonds. Of the couplings, 2 are too small to tell from none, and taken as none. The fit has no separate term for 3 bonds within that reach, the shortest at 8.95 Å, so their couplings are either missing or taken in by others. The fit misses the energies by 0.00 meV per spin, where those energies span 1.6 meV per spin. The spins are Cm1 7.0 and Cm2 7.0 μB, by the orders' net moments. Spin–orbit coupling is left out, and the functional describes the f moments of Cm badly, so what follows may be far from the truth.", "The chief couplings in meV, each with the first atom's number of such neighbours: Cm1–Cm2 +0.74 (1 at 4.91 Å), +0.07 (1 at 5.33 Å), +0.14 (1 at 5.43 Å), +0.07 (1 at 5.51 Å), +0.34 (1 at 5.55 Å), −0.15 (1 at 7.26 Å), −0.06 (1 at 7.63 Å), −0.01 (1 at 8.88 Å); Cm2–Cm2 +0.25 (2 at 5.24 Å), −0.02 (2 at 7.68 Å); Cm1–Cm1 +0.39 (2 at 5.42 Å), −0.10 (2 at 7.40 Å), +0.05 (2 at 8.95 Å), −0.04 (2 at 8.95 Å).", "All of one atom's couplings add up to: Cm1 +1.74, Cm2 +1.60 meV.", "In the model this order is stable against every small turn, so no spiral, canting or other order lies lower.", "In a classical Monte Carlo (UppASD) it orders at 3.3 K, against 6.5 K in mean field. The Curie–Weiss temperature is +6.5 K for these classical spins.", "Magnons, by UppASD's linear spin-wave theory without anisotropy: their band is 0.93 meV wide, and the stiffness D of ħω = Dq² is 1.1 meV Å², the geometric mean of three principal values that run from 0.32 to 2.4. That is an exchange stiffness A of 0.02 pJ/m.", "The remaining notes are on the crystal's structure and ground state.", "The magnetic order is undecided, since the lowest states are too close to rank with confidence."]}, "run_times": {"this_property": ["r²SCAN+rVV10 single point, 25 runs (spin-polarised): from 65 s (26 atoms, 16 k-points) to 8.3 min (52 atoms, 12 k-points) on 16 vCPUs, summing to 88 min.", "UppASD, classical Heisenberg Monte Carlo temperature scan with the model's ground state and spin waves (4 spins and 28 couplings per cell, supercells of some thousands of spins): 18 s on 16 vCPUs (Intel Xeon).", "Together these used 24 vCPU-hours."]}}